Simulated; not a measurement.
{"series": "Nb clusters on α-cristobalite SiO₂(101) with 2.4 OSiMe₃ and 2.4 OH per nm²", "what_changes": "the number of atoms", "about": "These values are gathered from the members' own records, and the series may have further members that aren't given here. A pair of members is compared in the methods that have both. The methods disagree on it if two put it in opposite orders, each by more than any stated margin, and it's otherwise too close to tell if one is within that margin. Signs are counted likewise. A percentage is null where the mean size is within the margin. Agreement between methods doesn't show that they're right.", "quantities": [{"quantity": "heaped less flat, for the whole cluster (positive if flat is lower), in eV", "methods_and_checks": ["Slab DFT in our DFT code, on the lowest flat and heaped clusters that a search with learned potentials and DFT found. Each semilocal method relaxed those, and any hybrid's or VASP's values are single points. A positive binding is a gain. One that breaks or much stretches a bond of the slab counts as reacted, and is used only where no other was found, or where most clusters react. A cluster is heaped if an atom sits on top of others, or stands over 1.2 Å above one and clearly further from the slab, so an upright one counts. Any other is called flat, and can be tilted, puckered or even three-dimensional. Either may be a saddle. This method missed our own marks against measurements. In r²SCAN+rVV10, dimers' binding on metals had a median error of 47% (0.09 eV; always guessing the measured median gives 34%), too strong in 6 of 14, with the right sign in 10 of 11 changes over 0.1 eV. Lone atoms' binding, nearly all on metals, had a median error of 26% (0.53 eV; always guessing the measured median gives 15%), too strong in 21 of 26, with the right sign in 48 of 62 changes over 0.1 eV. Whether the flat cluster of six is the lower gave the observed wetting in 50 of 59 pairs, and wrongly said 'wets' in 9 and 'does not wet' in 0, while guessing that metals alone are wetted gets 50. No nitride, silica or passivated face was among these. The search can miss a form's lowest cluster, and the slab, its mesh or a sheet's cell can be too small. A search of twice the effort from another seed, on 25 random pairs whose surface mostly stays intact, ended over 0.1 eV lower for 8 of 129 structures and as much higher for 1 (by at most 1.2 eV, or 11% of that one's binding against free atoms). It found 6 forms that the first hadn't, and missed 3. With a denser mesh (and a metal one layer thicker) or a wider sheet, the binding per atom of 12 clusters of four against free atoms moved by at most 0.09 eV (2%). Heaped less flat moved by at most 0.11 eV (10% of its mean size), but for one case whose new search missed the lowest heap, by 2.0 eV."], "members": [{"member": "2 atoms", "note": "Its flat form's atoms differ in height by 1.1 Å, so that form isn't a level layer. A reacted structure lies 3.1 eV lower in r²SCAN+rVV10. Its own record lists doubts.", "r²SCAN+rVV10": 0.31, "rev-vdW-DF2": 0.34, "HSE06+D3(BJ)": 0.17}, {"member": "6 atoms", "note": "Its flat form's atoms differ in height by 1.3 Å, so that form isn't a level layer. A reacted structure lies 4.3 eV lower in r²SCAN+rVV10. Its own record lists doubts.", "r²SCAN+rVV10": -3.25, "HSE06+D3(BJ)": -3.37}], "agreement": {"margin": 0.05, "all methods": {"on_each_member's_sign": {"agree": 2, "disagree": 0}, "on_each_pair's_order": {"agree": 1, "disagree": 0}}, "HSE06+D3(BJ) against r²SCAN+rVV10": {"on_each_member's_sign": {"agree": 2, "disagree": 0}, "on_each_pair's_order": {"agree": 1, "disagree": 0}, "mean_difference": -0.13, "mean_absolute_difference_as_percent_of_the_mean_size": 7.3, "mean_absolute_difference_in_changes_between_members_as_percent_of_their_mean_size": 0.6}}}, {"quantity": "binding of the last atom, against a lone adatom, in eV", "methods_and_checks": ["Slab DFT in our DFT code, on the lowest flat and heaped clusters that a search with learned potentials and DFT found. Each semilocal method relaxed those, and any hybrid's or VASP's values are single points. A positive binding is a gain. One that breaks or much stretches a bond of the slab counts as reacted, and is used only where no other was found, or where most clusters react. A cluster is heaped if an atom sits on top of others, or stands over 1.2 Å above one and clearly further from the slab, so an upright one counts. Any other is called flat, and can be tilted, puckered or even three-dimensional. Either may be a saddle. This method missed our own marks against measurements. In r²SCAN+rVV10, dimers' binding on metals had a median error of 47% (0.09 eV; always guessing the measured median gives 34%), too strong in 6 of 14, with the right sign in 10 of 11 changes over 0.1 eV. Lone atoms' binding, nearly all on metals, had a median error of 26% (0.53 eV; always guessing the measured median gives 15%), too strong in 21 of 26, with the right sign in 48 of 62 changes over 0.1 eV. Whether the flat cluster of six is the lower gave the observed wetting in 50 of 59 pairs, and wrongly said 'wets' in 9 and 'does not wet' in 0, while guessing that metals alone are wetted gets 50. No nitride, silica or passivated face was among these. The search can miss a form's lowest cluster, and the slab, its mesh or a sheet's cell can be too small. A search of twice the effort from another seed, on 25 random pairs whose surface mostly stays intact, ended over 0.1 eV lower for 8 of 129 structures and as much higher for 1 (by at most 1.2 eV, or 11% of that one's binding against free atoms). It found 6 forms that the first hadn't, and missed 3. With a denser mesh (and a metal one layer thicker) or a wider sheet, the binding per atom of 12 clusters of four against free atoms moved by at most 0.09 eV (2%). Heaped less flat moved by at most 0.11 eV (10% of its mean size), but for one case whose new search missed the lowest heap, by 2.0 eV."], "members": [{"member": "2 atoms", "note": "Its flat form's atoms differ in height by 1.1 Å, so that form isn't a level layer. A reacted structure lies 3.1 eV lower in r²SCAN+rVV10. Its own record lists doubts.", "r²SCAN+rVV10": 3.01, "rev-vdW-DF2": 4.34, "HSE06+D3(BJ)": 2.77}, {"member": "3 atoms", "note": "A reacted structure lies 3.2 eV lower in r²SCAN+rVV10. Its own record lists doubts.", "r²SCAN+rVV10": 3.22, "rev-vdW-DF2": 3.89}, {"member": "4 atoms", "note": "A reacted structure lies 3.0 eV lower in r²SCAN+rVV10. Its own record lists doubts.", "r²SCAN+rVV10": 3.88, "PBEsol": 4.78}, {"member": "5 atoms", "note": "Its flat form's atoms differ in height by 1.0 Å, so that form isn't a level layer. A reacted structure lies 3.4 eV lower in r²SCAN+rVV10. Its own record lists doubts.", "r²SCAN+rVV10": 4.04, "PBEsol": 5.24}, {"member": "6 atoms", "note": "Its flat form's atoms differ in height by 1.3 Å, so that form isn't a level layer. A reacted structure lies 4.3 eV lower in r²SCAN+rVV10. Its own record lists doubts.", "r²SCAN+rVV10": 4.07, "PBEsol": 5.11, "rev-vdW-DF2": 4.7}], "agreement": {"margin": 0.05, "all methods": {"on_each_member's_sign": {"agree": 5, "disagree": 0}, "on_each_pair's_order": {"agree": 4, "disagree": 1, "too_close_to_tell": 1}}, "rev-vdW-DF2 against r²SCAN+rVV10": {"on_each_member's_sign": {"agree": 3, "disagree": 0}, "on_each_pair's_order": {"agree": 2, "disagree": 1}, "mean_difference": 0.877, "mean_absolute_difference_as_percent_of_the_mean_size": 25.5, "mean_absolute_difference_in_changes_between_members_as_percent_of_their_mean_size": 66.0}, "PBEsol against r²SCAN+rVV10": {"on_each_member's_sign": {"agree": 3, "disagree": 0}, "on_each_pair's_order": {"agree": 2, "disagree": 0, "too_close_to_tell": 1}, "mean_difference": 1.05, "mean_absolute_difference_as_percent_of_the_mean_size": 26.2, "mean_absolute_difference_in_changes_between_members_as_percent_of_their_mean_size": 157.9}}}, {"quantity": "energy per atom over the bulk metal, in eV", "methods_and_checks": ["Slab DFT in our DFT code, on the lowest flat and heaped clusters that a search with learned potentials and DFT found. Each semilocal method relaxed those, and any hybrid's or VASP's values are single points. A positive binding is a gain. One that breaks or much stretches a bond of the slab counts as reacted, and is used only where no other was found, or where most clusters react. A cluster is heaped if an atom sits on top of others, or stands over 1.2 Å above one and clearly further from the slab, so an upright one counts. Any other is called flat, and can be tilted, puckered or even three-dimensional. Either may be a saddle. This method missed our own marks against measurements. In r²SCAN+rVV10, dimers' binding on metals had a median error of 47% (0.09 eV; always guessing the measured median gives 34%), too strong in 6 of 14, with the right sign in 10 of 11 changes over 0.1 eV. Lone atoms' binding, nearly all on metals, had a median error of 26% (0.53 eV; always guessing the measured median gives 15%), too strong in 21 of 26, with the right sign in 48 of 62 changes over 0.1 eV. Whether the flat cluster of six is the lower gave the observed wetting in 50 of 59 pairs, and wrongly said 'wets' in 9 and 'does not wet' in 0, while guessing that metals alone are wetted gets 50. No nitride, silica or passivated face was among these. The search can miss a form's lowest cluster, and the slab, its mesh or a sheet's cell can be too small. A search of twice the effort from another seed, on 25 random pairs whose surface mostly stays intact, ended over 0.1 eV lower for 8 of 129 structures and as much higher for 1 (by at most 1.2 eV, or 11% of that one's binding against free atoms). It found 6 forms that the first hadn't, and missed 3. With a denser mesh (and a metal one layer thicker) or a wider sheet, the binding per atom of 12 clusters of four against free atoms moved by at most 0.09 eV (2%). Heaped less flat moved by at most 0.11 eV (10% of its mean size), but for one case whose new search missed the lowest heap, by 2.0 eV."], "members": [{"member": "2 atoms", "note": "Its flat form's atoms differ in height by 1.1 Å, so that form isn't a level layer. A reacted structure lies 3.1 eV lower in r²SCAN+rVV10. Its own record lists doubts.", "r²SCAN+rVV10": 4.23, "rev-vdW-DF2": 4.17}, {"member": "3 atoms", "note": "A reacted structure lies 3.2 eV lower in r²SCAN+rVV10. Its own record lists doubts.", "r²SCAN+rVV10": 3.66, "PBEsol": 3.68, "rev-vdW-DF2": 3.6}, {"member": "4 atoms", "note": "A reacted structure lies 3.0 eV lower in r²SCAN+rVV10. Its own record lists doubts.", "r²SCAN+rVV10": 3.21, "PBEsol": 3.25}, {"member": "5 atoms", "note": "Its flat form's atoms differ in height by 1.0 Å, so that form isn't a level layer. A reacted structure lies 3.4 eV lower in r²SCAN+rVV10. Its own record lists doubts.", "r²SCAN+rVV10": 2.91, "PBEsol": 2.91, "rev-vdW-DF2": 2.83}, {"member": "6 atoms", "note": "Its flat form's atoms differ in height by 1.3 Å, so that form isn't a level layer. A reacted structure lies 4.3 eV lower in r²SCAN+rVV10. Its own record lists doubts.", "r²SCAN+rVV10": 2.7, "PBEsol": 2.7, "rev-vdW-DF2": 2.63}], "agreement": {"margin": 0.04, "all methods": {"on_each_member's_sign": {"agree": 5, "disagree": 0}, "on_each_pair's_order": {"agree": 9, "disagree": 0}}, "rev-vdW-DF2 against r²SCAN+rVV10": {"on_each_member's_sign": {"agree": 4, "disagree": 0}, "on_each_pair's_order": {"agree": 6, "disagree": 0}, "mean_difference": -0.0675, "mean_absolute_difference_as_percent_of_the_mean_size": 2.0, "mean_absolute_difference_in_changes_between_members_as_percent_of_their_mean_size": 1.3}, "PBEsol against r²SCAN+rVV10": {"on_each_member's_sign": {"agree": 4, "disagree": 0}, "on_each_pair's_order": {"agree": 6, "disagree": 0}, "mean_difference": 0.015, "mean_absolute_difference_as_percent_of_the_mean_size": 0.5, "mean_absolute_difference_in_changes_between_members_as_percent_of_their_mean_size": 4.4}}}]}